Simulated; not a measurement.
{"formula": "BaTi10S16", "space_group": "P-1", "property": "Bader charges", "method": {"name": "r²SCAN, with Bader's analysis of the density", "program": "our DFT code", "known_error": "In our tests on over 100 crystals, our DFT code's and VASP's mean charges of an element differed by 0.01 e in the median, and by about 0.3 e at most, in perchlorates, where our DFT code's match a calculation with all the electrons."}, "notes": ["Sites are numbered by element in the order of the structure's list, and are given only where an element's atoms differ by 0.05 e or more.", "A Bader charge is not an oxidation state: in a salt it's usually smaller, and in an alloy it also counts how the atoms share the space.", "Our own script averages the atoms' charges, and gives any maximum of the density on a bond between two like atoms of a non-metal or metalloid to those atoms.", "Electrons between the atoms, as in an electride, count as an atom's unless the density has a maximum there.", "The remaining notes are on the crystal's structure and ground state.", "Without a U, r²SCAN can turn an insulating sulfide or selenide with moments into a metal, as r²SCAN did GaV₄S₈ in our tests, though most such metals had no gap in HSE06 either.", "r²SCAN can give a metal moments that are too large, or that the real one lacks, and can choose the wrong order."], "caution": "The crystal's structure or ground state is in some doubt; see the notes after the results.", "values": {"mean_charges_e": {"Ba": 1.61, "Ti": 1.7, "S": -1.16}, "charges_of_unlike_sites_e": {"Ti1": 1.75, "Ti2": 1.75, "Ti3": 1.67, "Ti4": 1.7, "Ti5": 1.71, "Ti6": 1.67, "S1": -1.1, "S2": -1.18, "S3": -1.12, "S4": -1.26, "S5": -1.27, "S6": -1.12, "S7": -1.13, "S8": -1.1}, "mean_basin_volumes_Å3": {"Ba": 28.4, "Ti": 9.3, "S": 24.7}}, "structure": {"cell": {"a": 6.866, "b": 9.052, "c": 9.523, "alpha": 99.36, "beta": 111.12, "gamma": 100.95}, "sites": [["Ba", "1a", 0, 0, 0], ["Ti", "1b", 0, 0, 0.5], ["Ti", "1f", 0.5, 0, 0.5], ["Ti", "2i", 0.0291, 0.4155, 0.851], ["Ti", "2i", 0.1724, 0.6727, 0.5089], ["Ti", "2i", 0.3264, 0.3255, 0.4913], ["Ti", "2i", 0.4714, 0.588, 0.1491], ["S", "2i", 0.0431, 0.8248, 0.674], ["S", "2i", 0.1299, 0.8477, 0.336], ["S", "2i", 0.1705, 0.6778, 0.0032], ["S", "2i", 0.205, 0.4831, 0.6683], ["S", "2i", 0.2954, 0.517, 0.3319], ["S", "2i", 0.329, 0.3244, 0.9976], ["S", "2i", 0.3694, 0.152, 0.6629], ["S", "2i", 0.4567, 0.1753, 0.3263]], "relaxed_in": "r²SCAN", "starting_structure": "a guess, made by putting other elements into another crystal's structure, and relaxing or resizing it with learned potentials"}, "ground_state": {"method": "r²SCAN", "program": "our DFT code", "energy_above_hull_meV_per_atom": 0, "magnetic_order": "antiferromagnetic", "kind_of_order_is_decided_in_this_method": false}, "notes_on_the_results": {"notes": ["The remaining notes are on the crystal's structure and ground state.", "The magnetic order is undecided, since the lowest states are too close to rank with confidence."]}, "run_times": {"this_property": ["Our DFT code, r²SCAN single point with Bader charges (54 atoms, 96 k-points, spin-polarised): 20 min on 16 vCPUs (AMD EPYC)."]}}